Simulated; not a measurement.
{"series": "Adsorption of the compounds SiX4 on hydroxylated β-Ga₂O₃(010), with 5.8 terminal OH and 5.8 bridging OH per nm², beyond DFT", "what_changes": "the ligands", "about": "These values are gathered from the members' own records, and the series may have further members that aren't given here. A pair of members is compared in the methods that have both. The methods disagree on it if two put it in opposite orders, each by more than any stated margin, and it's otherwise too close to tell if one is within that margin. Signs are counted likewise. A percentage is null where the mean size is within the margin. Agreement between methods doesn't show that they're right.", "quantities": [{"quantity": "adsorption energy, in eV", "methods_and_checks": ["Plane-wave PAW DFT, with one adsorbate in a periodic slab's cell. A learned potential proposed the poses, r²SCAN+rVV10 relaxed the best, and the other functionals took its lowest structure, which they relaxed again on metals and left as it was elsewhere, so another form may be lower in them. Each value is for the lowest structure found in which the adsorbate stays whole, counted from the clean slab and the free adsorbate, and is negative for binding. A member that reacted in every start, or in effect in its lowest structure, is missing. Reactions weren't searched for and no barrier was calculated, so a member with no remark on a lower product may be only metastable too. Members can also differ in their cell, as each one's coverage shows, and unlike surfaces in their slab's thickness and in how fully they're ended. The methods beyond DFT are single points on r²SCAN+rVV10's structures. The RPA takes the whole slab and PBEsol's orbitals, and rSE adds renormalised single excitations. A CCSD(T)-corrected value is RPA+rSE's on the slab, or failing that r²SCAN+rVV10's, plus CCSD(T)'s difference from it on a capped cluster."], "members": [{"member": "SiH4", "note": "0.7 per nm²; no bond to the surface; counted from a metastable form of the clean slab; in r²SCAN+rVV10 its class is unchecked against measurements; in RPA+rSE its class is unchecked against measurements", "RPA+rSE": -0.32, "RPA": -0.18, "r²SCAN+rVV10": -0.35, "rev-vdW-DF2": -0.26, "RPBE-D3": -0.27, "HSE06-D3": -0.37, "ωB97M-V": -0.37}, {"member": "SiCl4", "note": "0.7 per nm²; Si bonded to the surface's O at 1.75 Å, hydrogen-bonded, with 2 O–H bonds of the slab opened; counted from a metastable form of the clean slab; the search also met a lower product of a reaction, at -2.00 eV in r²SCAN+rVV10; in r²SCAN+rVV10 its class is unchecked against measurements; in RPA+rSE its class is unchecked against measurements", "RPA+rSE": -1.09, "RPA": -0.7, "r²SCAN+rVV10": -1.2, "rev-vdW-DF2": -0.85, "RPBE-D3": -0.45, "HSE06-D3": -1.32, "ωB97M-V": -1.22}], "agreement": {"margin": 0.05, "all methods": {"on_each_member's_sign": {"agree": 2, "disagree": 0}, "on_each_pair's_order": {"agree": 1, "disagree": 0}}, "RPA against RPA+rSE": {"on_each_member's_sign": {"agree": 2, "disagree": 0}, "on_each_pair's_order": {"agree": 1, "disagree": 0}, "mean_difference": 0.265, "mean_absolute_difference_as_percent_of_the_mean_size": 37.6, "mean_absolute_difference_in_changes_between_members_as_percent_of_their_mean_size": 32.5}, "r²SCAN+rVV10 against RPA+rSE": {"on_each_member's_sign": {"agree": 2, "disagree": 0}, "on_each_pair's_order": {"agree": 1, "disagree": 0}, "mean_difference": -0.07, "mean_absolute_difference_as_percent_of_the_mean_size": 9.9, "mean_absolute_difference_in_changes_between_members_as_percent_of_their_mean_size": 10.4}, "rev-vdW-DF2 against RPA+rSE": {"on_each_member's_sign": {"agree": 2, "disagree": 0}, "on_each_pair's_order": {"agree": 1, "disagree": 0}, "mean_difference": 0.15, "mean_absolute_difference_as_percent_of_the_mean_size": 21.3, "mean_absolute_difference_in_changes_between_members_as_percent_of_their_mean_size": 23.4}, "RPBE-D3 against RPA+rSE": {"on_each_member's_sign": {"agree": 2, "disagree": 0}, "on_each_pair's_order": {"agree": 1, "disagree": 0}, "mean_difference": 0.345, "mean_absolute_difference_as_percent_of_the_mean_size": 48.9, "mean_absolute_difference_in_changes_between_members_as_percent_of_their_mean_size": 76.6}, "HSE06-D3 against RPA+rSE": {"on_each_member's_sign": {"agree": 2, "disagree": 0}, "on_each_pair's_order": {"agree": 1, "disagree": 0}, "mean_difference": -0.14, "mean_absolute_difference_as_percent_of_the_mean_size": 19.9, "mean_absolute_difference_in_changes_between_members_as_percent_of_their_mean_size": 23.4}, "ωB97M-V against RPA+rSE": {"on_each_member's_sign": {"agree": 2, "disagree": 0}, "on_each_pair's_order": {"agree": 1, "disagree": 0}, "mean_difference": -0.09, "mean_absolute_difference_as_percent_of_the_mean_size": 12.8, "mean_absolute_difference_in_changes_between_members_as_percent_of_their_mean_size": 10.4}}}]}